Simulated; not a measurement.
{"series": "added HCl, on bare anatase TiO₂(101)", "what_changes": "the coverage", "about": "These values are gathered from the members' own records, and the series may have further members that aren't given here. A pair of members is compared in the methods that have both. The methods disagree on it if two put it in opposite orders, each by more than any stated margin, and it's otherwise too close to tell if one is within that margin. Signs are counted likewise. A percentage is null where the mean size is within the margin. Agreement between methods doesn't show that they're right.", "quantities": [{"quantity": "the mean energy of HCl(g) → HCl(surface, split or whole), in eV", "methods_and_checks": ["r²SCAN+rVV10, on the lowest structures that a search on learned potentials and DFT's relaxations found. A mean or a change counts from the starting surface. RPBE, rev-vdW-DF2 and HSE06 are single points on the r²SCAN+rVV10 structures and lattice, and of those only rev-vdW-DF2 has dispersion. The cell keeps the untreated lattice, so a modified layer can be strained. Energies have no zero-point, thermal or spin–orbit terms, and none is a barrier. These values haven't been checked against measurements."], "members": [{"member": "0.9 per nm², or 1/6 for each (1×1) cell of the unreconstructed face", "note": "The added atoms lie on the surface, and break none of its back bonds. Still whole: 0 of the 1 HCl.", "r²SCAN+rVV10": -1.08, "RPBE": -0.42, "rev-vdW-DF2": -0.9, "HSE06": -0.79}, {"member": "1.7 per nm², or 1/3 for each (1×1) cell of the unreconstructed face", "note": "The added atoms lie on the surface, and break none of its back bonds. Still whole: 0 of the 2 HCl.", "r²SCAN+rVV10": -1.19, "RPBE": -0.45, "rev-vdW-DF2": -0.98, "HSE06": -0.93}, {"member": "2.6 per nm², or 1/2 for each (1×1) cell of the unreconstructed face", "note": "The added atoms lie on the surface, and break none of its back bonds. Still whole: 0 of the 3 HCl.", "r²SCAN+rVV10": -1.21, "RPBE": -0.46, "rev-vdW-DF2": -1.01, "HSE06": -0.93}, {"member": "3.4 per nm², or 2/3 for each (1×1) cell of the unreconstructed face", "note": "The added atoms lie on the surface, and break none of its back bonds. Still whole: 0 of the 4 HCl.", "r²SCAN+rVV10": -1.23, "RPBE": -0.47, "rev-vdW-DF2": -1.02, "HSE06": -0.94}, {"member": "5.2 per nm², or 1 for each (1×1) cell of the unreconstructed face", "note": "The added atoms lie on the surface, and break none of its back bonds. Still whole: 0 of the 6 HCl.", "r²SCAN+rVV10": -1.28, "RPBE": -0.49, "rev-vdW-DF2": -1.07, "HSE06": -0.97}, {"member": "7.8 per nm², or 3/2 for each (1×1) cell of the unreconstructed face", "note": "Back bonds broken in the cell: 2. Added atoms that lie beneath a neighbour, other than H on N, O or a halogen: 0. Still whole: 2 of the 9 HCl. Formed, and still on the surface: 1 H₂O.", "r²SCAN+rVV10": -0.98, "RPBE": -0.32, "rev-vdW-DF2": -0.83, "HSE06": -0.7}], "agreement": {"margin": 0.03, "all methods": {"on_each_member's_sign": {"agree": 6, "disagree": 0}, "on_each_pair's_order": {"agree": 9, "disagree": 0, "too_close_to_tell": 6}}, "RPBE against r²SCAN+rVV10": {"on_each_member's_sign": {"agree": 6, "disagree": 0}, "on_each_pair's_order": {"agree": 9, "disagree": 0, "too_close_to_tell": 6}, "mean_difference": 0.727, "mean_absolute_difference_as_percent_of_the_mean_size": 62.6, "mean_absolute_difference_in_changes_between_members_as_percent_of_their_mean_size": 48.7}, "rev-vdW-DF2 against r²SCAN+rVV10": {"on_each_member's_sign": {"agree": 6, "disagree": 0}, "on_each_pair's_order": {"agree": 13, "disagree": 0, "too_close_to_tell": 2}, "mean_difference": 0.193, "mean_absolute_difference_as_percent_of_the_mean_size": 16.6, "mean_absolute_difference_in_changes_between_members_as_percent_of_their_mean_size": 20.3}, "HSE06 against r²SCAN+rVV10": {"on_each_member's_sign": {"agree": 6, "disagree": 0}, "on_each_pair's_order": {"agree": 11, "disagree": 0, "too_close_to_tell": 4}, "mean_difference": 0.285, "mean_absolute_difference_as_percent_of_the_mean_size": 24.5, "mean_absolute_difference_in_changes_between_members_as_percent_of_their_mean_size": 14.7}}}, {"quantity": "the rise of the vacuum level over the slab's inside, in eV", "methods_and_checks": [{"for": ["0.9 per nm², or 1/6 for each (1×1) cell of the unreconstructed face", "1.7 per nm², or 1/3 for each (1×1) cell of the unreconstructed face", "2.6 per nm², or 1/2 for each (1×1) cell of the unreconstructed face", "3.4 per nm², or 2/3 for each (1×1) cell of the unreconstructed face", "5.2 per nm², or 1 for each (1×1) cell of the unreconstructed face"], "about": "r²SCAN+rVV10, on the lowest structures that a search on learned potentials and DFT's relaxations found. A mean or a change counts from the starting surface. RPBE, rev-vdW-DF2 and HSE06 are single points on the r²SCAN+rVV10 structures and lattice, and of those only rev-vdW-DF2 has dispersion. The cell keeps the untreated lattice, so a modified layer can be strained. Energies have no zero-point, thermal or spin–orbit terms, and none is a barrier. These values haven't been checked against measurements."}, {"for": ["7.8 per nm², or 3/2 for each (1×1) cell of the unreconstructed face"], "about": "r²SCAN+rVV10, on the lowest structures that a search on learned potentials and DFT's relaxations found. A mean or a change counts from the starting surface. RPBE, rev-vdW-DF2 and HSE06 are single points on the r²SCAN+rVV10 structures and lattice, and of those only rev-vdW-DF2 has dispersion. The cell keeps the untreated lattice, so a modified layer can be strained. Energies have no zero-point, thermal or spin–orbit terms, and none is a barrier. These values haven't been checked against measurements. A rebuilt layer's shift of levels depends on the structure that its search ended in, which all the methods share. In 76 such layers a second search moved it by a mean 22% (0.24 eV) in r²SCAN+rVV10, and by up to 2 eV, with a change of sign. It moved 78 plain overlayers' shifts by a mean 4%, and seven of those by 0.05 to 0.5 eV."}], "members": [{"member": "0.9 per nm², or 1/6 for each (1×1) cell of the unreconstructed face", "r²SCAN+rVV10": 0.28, "RPBE": 0.29, "rev-vdW-DF2": 0.25, "HSE06": 0.31}, {"member": "1.7 per nm², or 1/3 for each (1×1) cell of the unreconstructed face", "r²SCAN+rVV10": 0.45, "RPBE": 0.47, "rev-vdW-DF2": 0.4, "HSE06": 0.48}, {"member": "2.6 per nm², or 1/2 for each (1×1) cell of the unreconstructed face", "r²SCAN+rVV10": 0.59, "RPBE": 0.61, "rev-vdW-DF2": 0.51, "HSE06": 0.63}, {"member": "3.4 per nm², or 2/3 for each (1×1) cell of the unreconstructed face", "r²SCAN+rVV10": 0.68, "RPBE": 0.7, "rev-vdW-DF2": 0.58, "HSE06": 0.73}, {"member": "5.2 per nm², or 1 for each (1×1) cell of the unreconstructed face", "r²SCAN+rVV10": 0.81, "RPBE": 0.83, "rev-vdW-DF2": 0.68, "HSE06": 0.89}, {"member": "7.8 per nm², or 3/2 for each (1×1) cell of the unreconstructed face", "r²SCAN+rVV10": 0.97, "RPBE": 0.96, "rev-vdW-DF2": 0.81, "HSE06": 1.05}], "agreement": {"margin": 0.03, "all methods": {"on_each_member's_sign": {"agree": 6, "disagree": 0}, "on_each_pair's_order": {"agree": 15, "disagree": 0}}, "RPBE against r²SCAN+rVV10": {"on_each_member's_sign": {"agree": 6, "disagree": 0}, "on_each_pair's_order": {"agree": 15, "disagree": 0}, "mean_difference": 0.0133, "mean_absolute_difference_as_percent_of_the_mean_size": 2.6, "mean_absolute_difference_in_changes_between_members_as_percent_of_their_mean_size": 3.9}, "rev-vdW-DF2 against r²SCAN+rVV10": {"on_each_member's_sign": {"agree": 6, "disagree": 0}, "on_each_pair's_order": {"agree": 15, "disagree": 0}, "mean_difference": -0.0917, "mean_absolute_difference_as_percent_of_the_mean_size": 14.6, "mean_absolute_difference_in_changes_between_members_as_percent_of_their_mean_size": 19.7}, "HSE06 against r²SCAN+rVV10": {"on_each_member's_sign": {"agree": 6, "disagree": 0}, "on_each_pair's_order": {"agree": 15, "disagree": 0}, "mean_difference": 0.0517, "mean_absolute_difference_as_percent_of_the_mean_size": 8.2, "mean_absolute_difference_in_changes_between_members_as_percent_of_their_mean_size": 8.9}}}, {"quantity": "the energy to take off H₂O(g), in eV", "methods_and_checks": ["r²SCAN+rVV10. Each value is one local removal from the lowest structure that a search found, with ligands from within 5 Å. What stays behind was only relaxed, so a value is an upper bound, and can jump by several eV between members with the atom that was within reach and how well its hole heals. All the methods share those structures, so their agreement doesn't make such a jump a trend in etching. None has been checked against a measurement. RPBE, rev-vdW-DF2 and HSE06 are single points on the r²SCAN+rVV10 structures and lattice, and of those only rev-vdW-DF2 has dispersion. The cell keeps the untreated lattice, so a modified layer can be strained. Energies have no zero-point, thermal or spin–orbit terms, and none is a barrier."], "members": [{"member": "1.7 per nm², or 1/3 for each (1×1) cell of the unreconstructed face", "note": "Bonds cut: 3 Ti–O and 2 O–H. It had none of its 2 ligands, and took 2 from other atoms. With the rest in its lowest known form it would be 1.36 eV in r²SCAN+rVV10.", "r²SCAN+rVV10": 2.15, "RPBE": 1.06, "rev-vdW-DF2": 1.81, "HSE06": 1.9}, {"member": "2.6 per nm², or 1/2 for each (1×1) cell of the unreconstructed face", "note": "Bonds cut: 2 Ti–O and 1 O–H. It had 1 of its 2 ligands, and took 1 from other atoms.", "r²SCAN+rVV10": 1.4, "RPBE": 0.56, "rev-vdW-DF2": 1.16, "HSE06": 1.16}, {"member": "3.4 per nm², or 2/3 for each (1×1) cell of the unreconstructed face", "note": "Bonds cut: 2 Ti–O and 1 O–H. It had 1 of its 2 ligands, and took 1 from other atoms.", "r²SCAN+rVV10": 1.49, "RPBE": 0.64, "rev-vdW-DF2": 1.23, "HSE06": 1.25}, {"member": "5.2 per nm², or 1 for each (1×1) cell of the unreconstructed face", "note": "Bonds cut: 2 Ti–O and 1 O–H. It had 1 of its 2 ligands, and took 1 from other atoms.", "r²SCAN+rVV10": 1.64, "RPBE": 0.74, "rev-vdW-DF2": 1.36, "HSE06": 1.36}, {"member": "7.8 per nm², or 3/2 for each (1×1) cell of the unreconstructed face", "note": "Bonds cut: 2 Ti–O and 1 Cl–H. It had 1 of its 2 ligands, and took 1 from other atoms.", "r²SCAN+rVV10": 0.68, "RPBE": 0.39, "rev-vdW-DF2": 0.59, "HSE06": 0.58}], "agreement": {"margin": 0.03, "all methods": {"on_each_member's_sign": {"agree": 5, "disagree": 0}, "on_each_pair's_order": {"agree": 10, "disagree": 0}}, "RPBE against r²SCAN+rVV10": {"on_each_member's_sign": {"agree": 5, "disagree": 0}, "on_each_pair's_order": {"agree": 10, "disagree": 0}, "mean_difference": -0.794, "mean_absolute_difference_as_percent_of_the_mean_size": 53.9, "mean_absolute_difference_in_changes_between_members_as_percent_of_their_mean_size": 52.2}, "rev-vdW-DF2 against r²SCAN+rVV10": {"on_each_member's_sign": {"agree": 5, "disagree": 0}, "on_each_pair's_order": {"agree": 10, "disagree": 0}, "mean_difference": -0.242, "mean_absolute_difference_as_percent_of_the_mean_size": 16.4, "mean_absolute_difference_in_changes_between_members_as_percent_of_their_mean_size": 17.0}, "HSE06 against r²SCAN+rVV10": {"on_each_member's_sign": {"agree": 5, "disagree": 0}, "on_each_pair's_order": {"agree": 10, "disagree": 0}, "mean_difference": -0.222, "mean_absolute_difference_as_percent_of_the_mean_size": 15.1, "mean_absolute_difference_in_changes_between_members_as_percent_of_their_mean_size": 11.6}}}]}